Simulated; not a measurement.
{"subject": "a clean grain boundary", "material": "WC (WC type)", "boundary": "(41-53) twin boundary", "method": "Plane-wave PAW DFT in our DFT code, at 0 K, without vibrations or spin–orbit coupling. The cell is a periodic bicrystal of 100 atoms, with two equivalent boundaries about 12 Å apart. r²SCAN relaxed its atoms (to 0.01 eV/Å, from a shaken start in place of the program's test for saddles) and its third vector, with the other two held at r²SCAN's bulk lattice. The boundary's energy is the bicrystal's excess over the perfect crystal, on the same k-points in the plane. The work of separation is the energy to part one boundary into two faces in the same repeat, so it has no plastic work and no larger reconstruction. The faces are as the cut leaves them, and may keep part of the boundary. r²SCAN relaxed the faces on a coarser mesh, and their energy is on the bicrystal's. The values in PBEsol and RPBE are single points on r²SCAN's structures, scaled evenly to each method's own bulk volume. The bicrystal's mesh has 76 k-points, a Gaussian smearing of 0.15 eV is extrapolated to none, and the smooth cutoff's middle is 450 eV in r²SCAN, 450 eV in PBEsol and 450 eV in RPBE. The search for lower electronic states was on for these energies.", "search": "Potentials only proposed the structures. 954 trials, many with annealing, varied the grains' slide and the boundary's number of atoms, in repeats of up to 2 coincidence cells, at the crystal's own composition. Most ran on the learned potential NEP89, and the learned potential PET-MAD ranked the best. The first two searches, which were independent, ended on the same energy. r²SCAN relaxed 4 candidates, and this is the lowest that ended soundly, or the simplest within 0.003 J/m² plus 0.7% of it. The cut is the weakest that the potential found among 102 flat and wavy ones, with the two weakest compared in r²SCAN.", "lab_check": "Our energies of conducting compounds' boundaries have no lab check, as we found no usable measurement.", "our_tests": "These are of samples from all our crystals. Of 62 boundaries searched again, about three times as long and from other seeds, 4 fell by 3 to 5% in energy and no other by over 1%. In 30, grains 1.7 times as thick changed the energy by 1.3% on average (at most 6.5%), and the excess volume by 0.03 Å (10% of its mean). Relaxing 13 again, with no symmetry and the program's own tolerances and test for saddles, left 12 within 0.5%, while one grain of the other transformed. On six, VASP's r²SCAN was within 3% of our DFT code's in the work of separation, and in the energy within 4%, or 0.003 J/m² for a twin of 0.02.", "doubts": ["Its work of separation is an upper bound, as a larger repeat or a further search may find a weaker cut."], "geometry": {"relation": "The upper grain is the lower one turned by 180° about the boundary's normal.", "disorientation_deg": 64, "lower_grain's_directions": {"x": "[1-10-1]"}, "r²SCAN_lattice_constants_A": [2.913, 2.913, 2.836], "in_series": ["twins by 180° about the boundary's normal"]}, "boundary_energy_J_m2": {"r²SCAN": 4.048, "PBEsol": 4.058, "RPBE": 3.747}, "work_of_separation_J_m2": {"r²SCAN": 4.46, "PBEsol": 4.82, "RPBE": 3.71}, "agreement": "The methods agree on the sign of the boundary's energy, and span 8% of r²SCAN's value. The methods agree on the sign of the work of separation, and span 25% of r²SCAN's value.", "r²SCAN_plain_faces": {"about": "r²SCAN relaxed the perfect crystal's slab, 14 Å thick or more and in its smallest repeat, at the flat cut on this plane that the potential found weakest. Where the grains' planes differ, it's the mean of their two slabs. The work to those faces is the work of that cleaving less the boundary's energy.", "work_of_cleaving_the_perfect_crystal_J_m2": 8.44, "work_of_separation_to_those_faces_J_m2": 4.39}, "r²SCAN_form": {"about": "A bond joins unlike atoms within 2.75 Å, so any between like atoms go uncounted. An atom is disturbed if its nearest shells, of twelve or more atoms, lie, as a root mean square, over a tenth of the shortest bond from their places in either grain. A hole's radius is the distance from its middle to the nearest nucleus. Counts are for one boundary.", "excess_volume_A3_per_A2": 0.22, "repeat_in_coincidence_cells": 1, "repeat's_area_A2": 43.8, "the_boundary's_plane_is": "no mirror or glide plane", "disturbed_atoms_per_nm2": 45.7, "net_bonds_missing_per_nm2": 11.4, "bonds_cut_in_separation_per_nm2": 22.8, "shortest_distances_A": {"bicrystal": {"C–C": 1.5, "C–W": 2.03, "W–W": 2.49}, "bulk": {"C–C": 2.84, "C–W": 2.2, "W–W": 2.84}}, "roomiest_hole's_radius_A": {"bicrystal": 2.0, "bulk": 1.82}}, "r²SCAN_sites": {"about": "The 12 most disturbed of the boundary's unlike sites, and then the bulk's.", "columns": ["element", "height_over_the_boundary_A", "in_each_repeat", "bonds", "shortest_bond_A", "mean_bond_A", "voronoi_volume_A3", "bader_charge_e"], "rows": [["C", 0.22, 1, 5, 2.03, 2.1, 10.1, -1.38], ["W", -0.53, 1, 4, 2.11, 2.2, 12.0, 0.9], ["C", -0.35, 1, 5, 2.18, 2.32, 10.4, -1.03], ["C", 0.84, 1, 4, 2.1, 2.23, 10.6, -1.01], ["W", 0.4, 1, 6, 2.15, 2.24, 10.5, 1.24], ["C", 0.26, 1, 6, 2.23, 2.33, 12.0, -1.41], ["W", 1.28, 1, 5, 2.1, 2.18, 11.3, 1.37], ["W", -0.87, 1, 5, 2.03, 2.18, 11.6, 1.41], ["W", -1.48, 1, 6, 2.09, 2.2, 10.5, 1.46], ["C", 1.49, 1, 6, 2.14, 2.21, 11.0, -1.43], ["W", 1.74, 1, 6, 2.14, 2.26, 11.2, 1.29], ["W", 0.76, 1, 5, 2.04, 2.17, 11.2, 1.43], ["W", "bulk", null, 6, 2.2, 2.2, 10.4, 1.49], ["C", "bulk", null, 6, 2.2, 2.2, 10.4, -1.49]]}, "r²SCAN_other_forms": [{"repeat_in_coincidence_cells": 1, "boundary_energy_J_m2": 4.106, "excess_volume_A3_per_A2": 0.26}, {"repeat_in_coincidence_cells": 1, "boundary_energy_J_m2": 4.176, "excess_volume_A3_per_A2": 0.33}], "r²SCAN_structure": {"about": "The relaxed bicrystal, in Cartesian Å. One boundary lies at z = 12.12, and the other at about 0.", "cell": [[5.787, 0.0, 0.0], [0.58, 7.568, 0.0], [0.0, 0.0, 24.233]], "atoms": ["C 4.67 6.11 0.22", "C 1.92 0.29 0.26", "W 2.51 5.59 0.40", "W 6.16 7.41 0.76", "C 5.37 1.96 0.84", "W 3.34 1.70 1.28", "C 3.16 3.86 1.49", "W 1.05 3.57 1.74", "C 1.06 5.76 2.01", "W 4.68 5.40 2.19", "C 4.10 0.01 2.43", "W 2.50 7.27 2.66", "C 1.87 1.87 2.90", "W 5.51 1.53 3.11", "C 5.43 3.72 3.38", "W 3.28 3.38 3.60", "C 3.26 5.58 3.85", "W 1.10 5.24 4.10", "C 1.07 7.43 4.32", "W 4.69 7.08 4.56", "C 4.08 1.70 4.79", "W 1.91 1.37 5.04", "C 1.87 3.55 5.28", "W 5.50 3.22 5.51", "C 5.46 5.40 5.76", "W 3.30 5.07 5.99", "C 3.26 7.25 6.22", "W 1.10 6.92 6.47", "C 0.48 1.53 6.70", "W 4.11 1.19 6.93", "C 4.08 3.39 7.17", "W 1.91 3.05 7.42", "C 1.87 5.23 7.67", "W 5.50 4.91 7.90", "C 5.46 7.09 8.15", "W 3.29 6.73 8.36", "C 2.67 1.36 8.56", "W 0.51 1.03 8.85", "C 0.51 3.23 9.10", "W 4.13 2.86 9.27", "C 4.08 5.10 9.55", "W 1.92 4.75 9.83", "C 1.83 6.90 10.01", "W 5.52 6.61 10.35", "C 4.87 1.23 10.51", "W 2.69 0.78 10.63", "C 2.72 3.01 10.84", "W 0.57 2.75 11.25", "W 4.08 4.52 11.58", "C 0.43 4.88 11.76", "C 1.70 1.46 12.34", "C 4.45 7.28 12.37", "W 3.86 1.98 12.52", "W 0.21 0.16 12.87", "C 0.99 5.61 12.95", "W 3.03 5.87 13.40", "C 3.21 3.71 13.61", "W 5.32 3.99 13.86", "C 5.31 1.81 14.12", "W 1.69 2.17 14.30", "C 2.27 7.56 14.55", "W 3.87 0.30 14.77", "C 4.49 5.69 15.02", "W 0.86 6.03 15.23", "C 0.93 3.85 15.50", "W 3.09 4.19 15.72", "C 3.11 1.99 15.97", "W 5.27 2.33 16.22", "C 5.29 0.14 16.44", "W 1.67 0.48 16.68", "C 2.29 5.87 16.91", "W 4.46 6.20 17.16", "C 4.50 4.02 17.39", "W 0.87 4.35 17.63", "C 0.91 2.17 17.88", "W 3.07 2.50 18.11", "C 3.11 0.32 18.34", "W 5.27 0.65 18.58", "C 5.88 6.03 18.82", "W 2.26 6.38 19.04", "C 2.29 4.18 19.29", "W 4.46 4.51 19.53", "C 4.50 2.34 19.79", "W 0.86 2.65 20.02", "C 0.91 0.48 20.26", "W 3.07 0.83 20.48", "C 3.69 6.21 20.67", "W 5.86 6.53 20.96", "C 5.86 4.33 21.21", "W 2.23 4.71 21.39", "C 2.28 2.47 21.67", "W 4.45 2.82 21.95", "C 4.54 0.66 22.12", "W 0.84 0.96 22.47", "C 1.50 6.34 22.62", "W 3.67 6.79 22.75", "C 3.65 4.56 22.96", "W 5.79 4.82 23.36", "W 2.29 3.05 23.70", "C 5.93 2.68 23.88"]}, "notes_on_the_results": {"doubts": ["In r²SCAN and RPBE the cleaved cell is spin-polarised."]}, "run_times": ["search for the boundary's low forms, on the learned potential NEP89 (in LAMMPS) and the learned potential PET-MAD, 2 runs: 1,209 to 1,259 s each on 16 vCPUs (AMD EPYC).", "r²SCAN relaxation of the bulk, in our DFT code (2 atoms): 23 s on 16 vCPUs (AMD EPYC).", "r²SCAN relaxation of one form of the boundary, with single points of it and of the perfect crystal, in our DFT code, 3 runs (100 atoms): 666 to 1,183 s each on 16 vCPUs (Intel Xeon).", "r²SCAN relaxation of one form of the boundary, with single points of it and of the perfect crystal, in our DFT code (204 atoms): 1,102 s on 32 vCPUs (Intel Xeon).", "r²SCAN single points of the bicrystal and the perfect crystal, in our DFT code (100 atoms): 332 s on 32 vCPUs (AMD EPYC).", "search for the weakest cut, on the learned potential PET-MAD (100 atoms): 135 s on 16 vCPUs (AMD EPYC).", "r²SCAN relaxation and single point of the cleaved cell, in our DFT code, 2 runs (100 atoms): 1,693 to 3,823 s each on 32 vCPUs (Intel Xeon).", "PBEsol relaxation of the bulk, in our DFT code (2 atoms): 26 s on 16 vCPUs (AMD EPYC).", "PBEsol single points of the bicrystal and the perfect crystal, in our DFT code (100 atoms): 37 s on one H100.", "PBEsol single point of the cleaved cell, in our DFT code (100 atoms): 45 s on one H100.", "RPBE relaxation of the bulk, in our DFT code (2 atoms): 22 s on 16 vCPUs (AMD EPYC).", "RPBE single points of the bicrystal and the perfect crystal, in our DFT code (100 atoms): 25 s on one H100.", "RPBE single point of the cleaved cell, in our DFT code (100 atoms): 84 s on one H100.", "r²SCAN single points of the bicrystal and the perfect crystal, in our DFT code, 2 runs (100 atoms): 39 to 48 s each on one H100.", "search for the perfect crystal's weakest flat cut, on the learned potential PET-MAD (60 atoms): 29 s on 8 vCPUs (AMD EPYC).", "r²SCAN relaxation and single point of the cleaved cell, in our DFT code (60 atoms): 94 s on one H100."]}